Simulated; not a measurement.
{"material": "I-42d CuAlS₂(110) on Pnma Sb₂S₃(101)", "family": "junctions of semiconductors and insulators", "design": {"substrate": "Sb2S3", "film": "CuAlS2", "fit": 1}, "method": "One abrupt interface between two stoichiometric slabs in vacuum, at 0 K, with the film strained to the substrate. Indices are on the axes of each space group's standard setting. Each crystal was relaxed beforehand in r²SCAN+rVV10 in VASP. The learned potential PET-MAD ranked its faces and endings, and with D3 chose the arrangement, and but for magnetic metals and some other magnets set the film's thinning and inner displacements and each slab's far face, which DFT holds as they are. r²SCAN+rVV10 in our DFT code (PAW, 480 eV, dipole correction) relaxed up to 6 Å on each side of the interface, and the same atoms of each slab alone, for up to three pairs of endings. The values are those of the pair with the highest work of separation less the cost of its two cuts, which is the potential's less what the bare slabs gain in DFT. Band edges are those of the unstrained bulk crystals in HSE06, plus any spin–orbit shift from r²SCAN in VASP, lined up by the atoms' potentials in each slab's middle, and followed to the interface along any field there.", "check_against_measurements": {"summary": "The valence offsets were compared with published measurements on 103 pairs, whatever face was measured, and the conduction offsets on 40, many of them derived from measured gaps. They were 0.91 and 0.93 eV off (root mean square). Half of the valence offsets were within 0.38 eV, but 19 missed by over 1 eV, and the worst by 3.9 eV. Sorted afterwards, those with a face that is said to be made neutral by a partly filled plane, or with a warning of a field, did no better than predicting no change, and those with a gap of over 6 eV were about 1.2 eV off. The work and the dipole are unchecked. About a fifth of the library was added after this comparison: most of its magnets, ordered alloys and semimetals, every crystal of over 24 atoms, and those with Pr, Nd or a noble gas.", "properties": {"valence offset": {"bar": "missed, with a mean error in a change of 0.92 eV, against a bar of 0.35 and 1.76 for predicting no change", "least_change_taken_as_resolved": "0.95 eV"}, "conduction offset": {"bar": "missed, with a mean error in a change of 0.70 eV, against a bar of 0.35 and 1.42 for predicting no change", "least_change_taken_as_resolved": "0.95 eV"}}}, "known_limit": "Our DFT code often warns that a k-mesh, which is shifted off Γ, lacks the crystal's symmetry. For 107 bulk crystals with that warning, the HSE06 gaps were within 0.1 eV of VASP's. Its effect on the slabs is untested.", "warnings": ["Nothing tests how far the two crystals would react in time, or whether this interface could be grown. Other faces, endings or oxygen contents can give very different values."], "caution": "Some of these results are doubtful; see the notes after them.", "substrate": {"formula": "Sb2S3", "space_group": "Pnma", "lattice_lengths_A": [11.443, 3.839, 11.22], "face": "(101)", "cells_in_the_ending": 1, "outer_planes_before_relaxing": "S, S at 1.3 Å, Sb at 1.7 Å, SbS at 2.1 Å", "on_the_relaxed_bare_face": "each element's outermost atom lies at a depth of 0.0 Å for S and 1.6 Å for Sb", "hse06_gap_eV": 1.78, "r2scan_rvv10_gap_without_spin_orbit_coupling_eV": 1.47, "spin_orbit_coupling_included": true, "bare_ionisation_energy_eV": 6.26, "bare_electron_affinity_eV": 4.47}, "film": {"formula": "CuAlS2", "space_group": "I-42d", "lattice_lengths_A": [5.277, 5.277, 10.446], "face": "(110)", "cells_in_the_ending": 1, "outer_planes_before_relaxing": "CuAlS₂, CuAlS₂ at 1.9 Å", "on_the_relaxed_bare_face": "each element's outermost atom lies at a depth of 0.0 Å for S, 0.8 Å for Cu and 0.9 Å for Al", "note": "The lattice lengths are the unstrained crystal's, and the bare levels the strained film's.", "hse06_gap_eV": 3.14, "r2scan_rvv10_gap_without_spin_orbit_coupling_eV": 2.24, "spin_orbit_coupling_included": true, "bare_ionisation_energy_eV": 6.46, "bare_electron_affinity_eV": 3.33}, "fit": "3 cells of CuAlS₂(110) on 2 of Sb₂S₃(101), with [1-10] along [010], in 123.0 Å² and 240 atoms; the film is strained by +2.9% and +2.3% in the plane and −1.9% along its normal", "values": {"valence_offset_eV": 0.29, "conduction_offset_eV": 1.64, "work_of_separation_J_per_m2": 0.66, "shortest_distance_across_A": 2.24, "interface_dipole_eV": 0.49, "alignment": "staggered (type II), with the lower conduction edge in Sb₂S₃ and the higher valence edge in CuAlS₂"}, "standard_errors": {}, "definitions": {"valence_offset_eV": "The film's valence edge less the substrate's.", "conduction_offset_eV": "The film's conduction edge less the substrate's.", "work_of_separation_J_per_m2": "The energy to part the interface into two relaxed slabs, with the film still strained.", "shortest_distance_across_A": "The shortest distance between an atom of the substrate and one of the film.", "interface_dipole_eV": "How far joining raises the film's levels against the substrate's, from where a common vacuum level puts them."}, "search": ["the learned potential PET-MAD, with D3's dispersion, relaxed 32 placings, and has a work of separation of 0.68 J/m² for this one", "Sb₂S₃ ends, before relaxing and in one cell of its face, in S, S at 1.3 Å, Sb at 1.7 Å, SbS at 2.1 Å", "CuAlS₂ ends, before relaxing and in one cell of its face, in CuAlS₂, CuAlS₂ at 1.9 Å"], "other_endings": [], "bonding": "shortest distance across 2.24 Å (Cu–S, the film's atom first); contacts within 1.17 times their covalent radii and 0.7 Å of both atoms' shortest: Cu–S 2.4 per nm² at 2.24–2.32 Å, Al–S 2.4 per nm² at 2.27–2.33 Å, S–Sb 1.6 per nm² at 2.50–2.59 Å", "structure": {"cell_A": [[-7.678, 0.0, 0.0], [-3.839, -16.026, 0.0], [0.0, 0.0, 56.0]], "symbols": "S S Sb S Sb Sb S Sb S S S S Sb S Sb Sb S Sb S S S S Sb S Sb Sb S Sb S S S S Sb S Sb Sb S Sb S S S S Sb S Sb Sb S Sb S S S S Sb S Sb Sb S Sb S S S S Sb S Sb Sb S Sb S S S S Sb S Sb Sb S Sb S S S S Sb S Sb Sb S Sb S S S S Sb S Sb Sb S Sb S S S S Sb S Sb Sb S Sb S S S S Sb S Sb Sb S Sb S S S Cu Al S S Cu Al S S Cu Al S S Cu Al S S Cu Al S S Cu Al S S Cu Al S S Cu Al S S Cu Al S S Cu Al S S Cu Al S S Cu Al S S Cu Al S S Cu Al S S Cu Al S S Cu Al S S Cu Al S S Cu Al S S Cu Al S S Cu Al S S Cu Al S S Cu Al S S Cu Al S S Cu Al S S Cu Al S S Cu Al S S Cu Al S S Cu Al S S Cu Al S S Cu Al S", "substrate_atoms": 120, "positions_from_the_learned_potential_A": [[-4.8, -1.7, 6.79], [-6.72, -4.52, 8.11], [-6.72, -2.03, 8.36], [-6.72, -7.98, 8.5], [-4.81, -9.57, 8.86], [-4.79, -5.3, 9.8], [-6.72, -11.9, 9.87], [-4.8, -13.91, 10.36], [-4.8, -3.05, 10.76], [-6.72, -15.58, 11.14], [-4.8, -9.23, 11.32], [-6.71, -5.81, 11.88], [-6.73, -10.94, 12.14], [-4.8, -12.96, 12.61], [-6.72, -3.49, 12.72], [-6.72, -15.21, 13.65], [-4.8, -0.85, 13.79], [-4.8, -6.73, 14.11], [-4.8, -4.22, 14.44], [-4.8, -9.82, 14.76], [-6.72, -6.84, 15.78], [-6.72, -12.43, 16.11], [-6.72, -9.93, 16.43], [-6.72, -15.8, 16.75], [-4.8, -1.44, 16.89], [-4.8, -13.19, 17.82], [-6.72, -3.69, 17.9], [-4.8, -5.72, 18.37], [-4.8, -10.89, 18.7], [-6.72, -7.42, 19.17], [-4.8, -1.07, 19.39], [-6.72, -13.62, 19.86], [-6.72, -2.76, 20.19], [-4.8, -4.79, 20.66], [-6.72, -11.32, 20.74], [-6.72, -7.04, 21.66], [-4.8, -8.71, 21.8], [-4.8, -14.59, 22.12], [-4.8, -12.08, 22.45], [-4.8, -1.65, 22.78], [-6.72, -14.69, 23.79], [-6.72, -4.26, 24.12], [-6.72, -1.76, 24.45], [-6.72, -7.63, 24.77], [-4.8, -9.3, 24.9], [-4.78, -5.11, 25.85], [-6.69, -11.65, 25.92], [-4.78, -13.65, 26.41], [-4.82, -2.84, 26.96], [-6.71, -15.32, 27.32], [-4.8, -8.96, 27.41], [-6.74, -5.71, 27.74], [-6.73, -10.64, 28.18], [-4.76, -12.69, 28.7], [-6.6, -3.93, 29.49], [-6.65, -14.63, 29.77], [-4.75, -0.35, 30.16], [-6.7, -7.43, 30.2], [-4.9, -5.41, 30.49], [-8.54, -9.62, 30.81], [-0.96, -1.7, 6.79], [-2.88, -4.52, 8.11], [-2.88, -2.03, 8.36], [-2.88, -7.98, 8.5], [-8.64, -9.57, 8.86], [-8.63, -5.3, 9.8], [-2.88, -11.9, 9.87], [-8.64, -13.91, 10.36], [-0.96, -3.05, 10.76], [-10.56, -15.58, 11.14], [-8.64, -9.23, 11.32], [-2.88, -5.81, 11.88], [-2.89, -10.94, 12.14], [-8.64, -12.96, 12.61], [-2.88, -3.49, 12.72], [-10.56, -15.21, 13.65], [-0.96, -0.85, 13.79], [-8.64, -6.73, 14.11], [-8.64, -4.22, 14.44], [-8.64, -9.82, 14.76], [-2.88, -6.84, 15.78], [-10.56, -12.43, 16.11], [-2.88, -9.93, 16.43], [-10.56, -15.8, 16.75], [-0.96, -1.44, 16.89], [-8.64, -13.19, 17.82], [-2.88, -3.69, 17.9], [-8.64, -5.72, 18.37], [-8.64, -10.89, 18.7], [-2.88, -7.42, 19.17], [-0.96, -1.07, 19.39], [-10.56, -13.62, 19.86], [-2.88, -2.76, 20.19], [-8.64, -4.79, 20.66], [-2.88, -11.32, 20.74], [-2.88, -7.04, 21.66], [-8.64, -8.71, 21.8], [-8.64, -14.59, 22.12], [-8.64, -12.08, 22.45], [-0.96, -1.65, 22.78], [-10.56, -14.69, 23.79], [-2.88, -4.26, 24.12], [-2.88, -1.76, 24.45], [-2.88, -7.63, 24.77], [-8.64, -9.3, 24.9], [-8.65, -5.11, 25.83], [-2.88, -11.64, 25.87], [-8.6, -13.66, 26.42], [-0.97, -2.8, 26.83], [-10.52, -15.34, 27.31], [-8.62, -8.97, 27.41], [-2.85, -5.6, 27.71], [-2.85, -10.68, 28.12], [-8.63, -12.63, 28.67], [-2.84, -3.29, 28.43], [-10.58, -14.7, 29.72], [-0.97, -0.28, 30.19], [-2.81, -8.23, 30.42], [-8.48, -5.5, 30.52], [-4.76, -9.71, 30.85], [-4.72, -15.27, 49.21], [-2.75, -9.06, 48.39], [-6.78, -9.11, 48.3], [-4.79, -9.98, 48.88], [-10.42, -12.55, 47.14], [-4.59, -5.7, 47.25], [-4.68, -11.35, 47.11], [-6.62, -12.58, 47.06], [-4.7, -9.97, 45.27], [-6.64, -8.67, 45.36], [-2.82, -8.65, 45.28], [-4.76, -15.28, 45.23], [-6.68, -12.64, 43.46], [-4.74, -11.35, 43.44], [-4.73, -6.0, 43.44], [-10.46, -12.63, 43.41], [-4.71, -15.3, 41.63], [-2.82, -8.68, 41.6], [-6.65, -8.67, 41.61], [-4.76, -9.97, 41.58], [-10.52, -12.64, 39.8], [-4.74, -6.01, 39.78], [-4.73, -11.34, 39.77], [-6.62, -12.63, 39.75], [-4.71, -9.96, 37.97], [-6.66, -8.68, 37.94], [-2.81, -8.67, 37.94], [-4.76, -15.31, 37.92], [-6.7, -12.72, 36.09], [-4.74, -11.47, 36.2], [-4.74, -6.0, 36.13], [-10.45, -12.71, 36.05], [-4.7, -15.31, 34.18], [-2.82, -8.78, 34.45], [-6.63, -8.81, 34.43], [-4.75, -10.03, 34.39], [-10.5, -12.52, 32.4], [-8.5, -11.29, 32.41], [-4.77, -11.32, 32.49], [-6.6, -12.54, 32.27], [-8.55, -9.93, 49.21], [-6.59, -3.71, 48.39], [-2.94, -3.77, 48.3], [-8.63, -4.64, 48.88], [-6.58, -7.21, 47.14], [-0.75, -0.36, 47.25], [-8.52, -6.01, 47.11], [-2.78, -7.24, 47.06], [-8.54, -4.63, 45.27], [-2.8, -3.33, 45.36], [-6.66, -3.31, 45.28], [-8.6, -9.93, 45.23], [-2.84, -7.3, 43.46], [-8.58, -6.01, 43.44], [-0.89, -0.66, 43.44], [-6.62, -7.29, 43.41], [-8.55, -9.96, 41.63], [-6.66, -3.33, 41.6], [-2.81, -3.33, 41.61], [-8.6, -4.63, 41.58], [-6.68, -7.3, 39.8], [-0.9, -0.66, 39.78], [-8.57, -6.0, 39.77], [-2.79, -7.29, 39.75], [-8.55, -4.62, 37.97], [-2.82, -3.33, 37.94], [-6.65, -3.33, 37.94], [-8.6, -9.97, 37.92], [-2.84, -7.27, 36.18], [-8.56, -6.02, 36.14], [-0.89, -0.6, 36.05], [-6.63, -7.29, 36.13], [-8.55, -10.0, 34.37], [-6.68, -3.19, 34.32], [-2.84, -3.25, 34.33], [-8.61, -4.53, 34.38], [-6.66, -7.21, 32.79], [-4.64, -5.84, 32.67], [-8.62, -6.0, 32.72], [-2.84, -7.25, 32.75], [-4.72, -4.58, 49.21], [-6.59, -14.4, 48.39], [-10.62, -14.45, 48.3], [-8.63, -15.33, 48.88], [-2.75, -1.86, 47.14], [-8.43, -11.04, 47.25], [-4.68, -0.67, 47.11], [-6.62, -1.9, 47.06], [-8.54, -15.31, 45.27], [-10.47, -14.01, 45.36], [-6.66, -13.99, 45.28], [-4.76, -4.59, 45.23], [-6.68, -1.96, 43.46], [-4.74, -0.66, 43.44], [-8.57, -11.34, 43.44], [-2.79, -1.95, 43.41], [-4.71, -4.62, 41.63], [-6.66, -14.02, 41.6], [-10.49, -14.01, 41.61], [-8.6, -15.31, 41.58], [-2.84, -1.96, 39.8], [-8.58, -11.35, 39.78], [-4.73, -0.66, 39.77], [-6.62, -1.95, 39.75], [-8.55, -15.3, 37.97], [-10.5, -14.02, 37.94], [-6.65, -14.01, 37.94], [-4.76, -4.63, 37.92], [-6.67, -1.88, 36.18], [-4.73, -0.55, 35.99], [-8.58, -11.41, 36.14], [-2.79, -1.87, 36.13], [-4.74, -4.51, 34.44], [-6.65, -13.95, 34.05], [-10.48, -14.0, 34.12], [-8.6, -15.33, 34.02], [-2.86, -2.1, 32.44], [-0.84, -0.86, 32.44], [-4.84, -0.98, 32.39], [-6.67, -2.21, 32.32]], "relaxed_positions_A": [[-4.8, -1.7, 6.79], [-6.72, -4.52, 8.11], [-6.72, -2.03, 8.36], [-6.72, -7.98, 8.5], [-4.81, -9.57, 8.86], [-4.79, -5.3, 9.8], [-6.72, -11.9, 9.87], [-4.8, -13.91, 10.36], [-4.8, -3.05, 10.76], [-6.72, -15.58, 11.14], [-4.8, -9.23, 11.32], [-6.71, -5.81, 11.88], [-6.73, -10.94, 12.14], [-4.8, -12.96, 12.61], [-6.72, -3.49, 12.72], [-6.72, -15.21, 13.65], [-4.8, -0.85, 13.79], [-4.8, -6.73, 14.11], [-4.8, -4.22, 14.44], [-4.8, -9.82, 14.76], [-6.72, -6.84, 15.78], [-6.72, -12.43, 16.11], [-6.72, -9.93, 16.43], [-6.72, -15.8, 16.75], [-4.8, -1.44, 16.89], [-4.8, -13.19, 17.82], [-6.72, -3.69, 17.9], [-4.8, -5.72, 18.37], [-4.8, -10.89, 18.7], [-6.72, -7.42, 19.17], [-4.8, -1.07, 19.39], [-6.72, -13.62, 19.86], [-6.72, -2.76, 20.19], [-4.8, -4.79, 20.66], [-6.72, -11.32, 20.74], [-6.72, -7.04, 21.66], [-4.8, -8.71, 21.8], [-4.8, -14.59, 22.12], [-4.8, -12.08, 22.45], [-4.8, -1.65, 22.78], [-6.72, -14.69, 23.79], [-6.72, -4.26, 24.12], [-6.72, -1.76, 24.45], [-6.72, -7.63, 24.77], [-4.8, -9.3, 24.9], [-4.78, -5.09, 25.82], [-6.7, -11.64, 25.91], [-4.8, -13.68, 26.43], [-4.81, -2.79, 26.86], [-6.71, -15.31, 27.33], [-4.79, -8.95, 27.39], [-6.73, -5.64, 27.75], [-6.73, -10.65, 28.18], [-4.78, -12.68, 28.7], [-6.64, -3.92, 29.62], [-6.65, -14.61, 29.81], [-4.76, -0.36, 30.19], [-6.7, -7.47, 30.23], [-4.91, -5.41, 30.52], [-8.53, -9.61, 30.8], [-0.96, -1.7, 6.79], [-2.88, -4.52, 8.11], [-2.88, -2.03, 8.36], [-2.88, -7.98, 8.5], [-8.64, -9.57, 8.86], [-8.63, -5.3, 9.8], [-2.88, -11.9, 9.87], [-8.64, -13.91, 10.36], [-0.96, -3.05, 10.76], [-10.56, -15.58, 11.14], [-8.64, -9.23, 11.32], [-2.88, -5.81, 11.88], [-2.89, -10.94, 12.14], [-8.64, -12.96, 12.61], [-2.88, -3.49, 12.72], [-10.56, -15.21, 13.65], [-0.96, -0.85, 13.79], [-8.64, -6.73, 14.11], [-8.64, -4.22, 14.44], [-8.64, -9.82, 14.76], [-2.88, -6.84, 15.78], [-10.56, -12.43, 16.11], [-2.88, -9.93, 16.43], [-10.56, -15.8, 16.75], [-0.96, -1.44, 16.89], [-8.64, -13.19, 17.82], [-2.88, -3.69, 17.9], [-8.64, -5.72, 18.37], [-8.64, -10.89, 18.7], [-2.88, -7.42, 19.17], [-0.96, -1.07, 19.39], [-10.56, -13.62, 19.86], [-2.88, -2.76, 20.19], [-8.64, -4.79, 20.66], [-2.88, -11.32, 20.74], [-2.88, -7.04, 21.66], [-8.64, -8.71, 21.8], [-8.64, -14.59, 22.12], [-8.64, -12.08, 22.45], [-0.96, -1.65, 22.78], [-10.56, -14.69, 23.79], [-2.88, -4.26, 24.12], [-2.88, -1.76, 24.45], [-2.88, -7.63, 24.77], [-8.64, -9.3, 24.9], [-8.62, -5.13, 25.88], [-2.88, -11.64, 25.86], [-8.61, -13.66, 26.42], [-0.96, -2.78, 26.81], [-10.53, -15.33, 27.33], [-8.63, -8.95, 27.39], [-2.86, -5.56, 27.72], [-2.86, -10.66, 28.11], [-8.63, -12.62, 28.67], [-2.86, -3.23, 28.37], [-10.58, -14.73, 29.76], [-0.97, -0.28, 30.23], [-2.8, -8.19, 30.46], [-8.5, -5.5, 30.55], [-4.75, -9.71, 30.83], [-4.72, -15.27, 49.25], [-2.76, -9.06, 48.42], [-6.79, -9.12, 48.33], [-4.8, -9.99, 48.91], [-10.43, -12.55, 47.17], [-4.59, -5.71, 47.29], [-4.69, -11.36, 47.14], [-6.63, -12.58, 47.09], [-4.7, -9.97, 45.3], [-6.64, -8.68, 45.39], [-2.83, -8.65, 45.32], [-4.77, -15.28, 45.26], [-6.69, -12.65, 43.49], [-4.74, -11.35, 43.48], [-4.74, -6.01, 43.47], [-10.47, -12.63, 43.44], [-4.71, -15.31, 41.67], [-2.83, -8.68, 41.64], [-6.66, -8.68, 41.64], [-4.77, -9.98, 41.62], [-10.53, -12.65, 39.83], [-4.74, -6.01, 39.81], [-4.74, -11.35, 39.81], [-6.63, -12.63, 39.78], [-4.71, -9.96, 38.0], [-6.67, -8.68, 37.97], [-2.82, -8.68, 37.98], [-4.77, -15.32, 37.96], [-6.71, -12.72, 36.11], [-4.75, -11.46, 36.2], [-4.74, -6.0, 36.17], [-10.46, -12.72, 36.07], [-4.7, -15.32, 34.2], [-2.82, -8.78, 34.45], [-6.64, -8.82, 34.46], [-4.75, -10.03, 34.38], [-10.51, -12.54, 32.4], [-8.5, -11.28, 32.41], [-4.77, -11.33, 32.49], [-6.6, -12.56, 32.25], [-8.56, -9.93, 49.25], [-6.6, -3.72, 48.42], [-2.95, -3.77, 48.33], [-8.64, -4.65, 48.91], [-6.59, -7.21, 47.17], [-0.76, -0.36, 47.29], [-8.53, -6.02, 47.14], [-2.79, -7.24, 47.09], [-8.54, -4.63, 45.3], [-2.8, -3.33, 45.39], [-6.67, -3.31, 45.32], [-8.61, -9.94, 45.26], [-2.85, -7.3, 43.49], [-8.58, -6.01, 43.48], [-0.9, -0.66, 43.47], [-6.63, -7.29, 43.44], [-8.55, -9.96, 41.67], [-6.67, -3.34, 41.64], [-2.82, -3.33, 41.64], [-8.61, -4.63, 41.62], [-6.69, -7.3, 39.83], [-0.91, -0.67, 39.81], [-8.58, -6.01, 39.81], [-2.79, -7.29, 39.78], [-8.55, -4.62, 38.0], [-2.83, -3.34, 37.97], [-6.66, -3.33, 37.98], [-8.61, -9.98, 37.96], [-2.85, -7.29, 36.2], [-8.57, -6.03, 36.18], [-0.89, -0.6, 36.08], [-6.63, -7.3, 36.15], [-8.55, -10.02, 34.39], [-6.67, -3.24, 34.35], [-2.84, -3.25, 34.36], [-8.62, -4.53, 34.42], [-6.66, -7.21, 32.81], [-4.65, -5.86, 32.7], [-8.62, -5.99, 32.76], [-2.84, -7.25, 32.77], [-4.72, -4.59, 49.25], [-6.6, -14.4, 48.42], [-10.62, -14.46, 48.33], [-8.64, -15.33, 48.91], [-2.75, -1.87, 47.17], [-8.43, -11.05, 47.29], [-4.69, -0.67, 47.14], [-6.63, -1.9, 47.09], [-8.54, -15.32, 45.3], [-10.48, -14.02, 45.39], [-6.67, -14.0, 45.32], [-4.77, -4.6, 45.26], [-6.69, -1.96, 43.49], [-4.74, -0.67, 43.48], [-8.58, -11.35, 43.47], [-2.79, -1.95, 43.44], [-4.71, -4.62, 41.67], [-6.67, -14.02, 41.64], [-10.5, -14.02, 41.64], [-8.61, -15.32, 41.62], [-2.85, -1.96, 39.83], [-8.58, -11.35, 39.81], [-4.74, -0.66, 39.81], [-6.63, -1.95, 39.78], [-8.55, -15.31, 38.0], [-10.51, -14.02, 37.97], [-6.66, -14.02, 37.98], [-4.77, -4.63, 37.96], [-6.68, -1.89, 36.2], [-4.74, -0.56, 36.03], [-8.58, -11.42, 36.17], [-2.79, -1.88, 36.15], [-4.73, -4.53, 34.47], [-6.65, -13.97, 34.07], [-10.48, -14.0, 34.15], [-8.61, -15.34, 34.04], [-2.88, -2.11, 32.46], [-0.85, -0.87, 32.45], [-4.85, -1.0, 32.43], [-6.68, -2.24, 32.33]], "largest_force_eV_per_A": 0.032}, "notes_on_the_results": {"warnings": ["In the slab of CuAlS₂, the elements' potentials have shifted from the bulk's by amounts that differ by 0.25 eV, and their mean places its edges.", "The joined cell has rearranged, moving an atom of S in Sb₂S₃ by 3.8 Å, and another search could end elsewhere."]}, "run_times": ["structure search with the learned potential PET-MAD and D3 (240 atoms): 583 s on 16 vCPUs (AMD EPYC).", "r²SCAN+rVV10 potentials and edges of a bulk crystal in our DFT code, 2 runs (8 to 20 atoms): 6 s each on 16 vCPUs (AMD EPYC).", "HSE06 band edges of a bulk crystal in our DFT code, 2 runs (8 to 20 atoms): 15 to 18 s each on 16 vCPUs (AMD EPYC).", "r²SCAN+rVV10 relaxation of a slab in our DFT code, 3 runs (120 to 240 atoms): 88 to 538 s each on 16 vCPUs (AMD EPYC).", "r²SCAN+rVV10 single point of a slab in our DFT code, 3 runs (120 to 240 atoms): 105 to 519 s each on 16 vCPUs (AMD EPYC, Intel Xeon)."]}